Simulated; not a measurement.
{"material": "Fm-3m PbS(100) on Im-3 IrAs₃(100)", "family": "junctions of semiconductors and insulators", "design": {"substrate": "IrAs3", "film": "PbS", "fit": 1}, "method": "One abrupt interface between two stoichiometric slabs in vacuum, at 0 K, with the film strained to the substrate. Indices are on the axes of each space group's standard setting. Each crystal was relaxed beforehand in r²SCAN+rVV10 in VASP. The learned potential PET-MAD ranked its faces and endings, and with D3 chose the arrangement, and but for magnetic metals and some other magnets set the film's thinning and inner displacements and each slab's far face, which DFT holds as they are. r²SCAN+rVV10 in our DFT code (PAW, 480 eV, dipole correction) relaxed up to 6 Å on each side of the interface, and the same atoms of each slab alone, for up to three pairs of endings. The values are those of the pair with the highest work of separation less the cost of its two cuts, which is the potential's less what the bare slabs gain in DFT. Band edges are those of the unstrained bulk crystals in HSE06, plus any spin–orbit shift, lined up by the atoms' potentials in each slab's middle, and followed to the interface along any field there. The spin–orbit shifts of PbS are HSE06's own, on that build. They're how far the whole zone's edges move, against the mean potential, when the coupling is turned on. The spin–orbit shifts of IrAs₃ are from r²SCAN in VASP.", "check_against_measurements": {"summary": "The valence offsets were compared with published measurements on 103 pairs, whatever face was measured, and the conduction offsets on 40, many of them derived from measured gaps. They were 0.91 and 0.93 eV off (root mean square). Half of the valence offsets were within 0.38 eV, but 19 missed by over 1 eV, and the worst by 3.9 eV. Sorted afterwards, those with a face that is said to be made neutral by a partly filled plane, or with a warning of a field, did no better than predicting no change, and those with a gap of over 6 eV were about 1.2 eV off. The work and the dipole are unchecked. About a fifth of the library was added after this comparison: most of its magnets, ordered alloys and semimetals, every crystal of over 24 atoms, and those with Pr, Nd or a noble gas.", "properties": {"valence offset": {"bar": "missed, with a mean error in a change of 0.92 eV, against a bar of 0.35 and 1.76 for predicting no change", "least_change_taken_as_resolved": "0.95 eV"}, "conduction offset": {"bar": "missed, with a mean error in a change of 0.70 eV, against a bar of 0.35 and 1.42 for predicting no change", "least_change_taken_as_resolved": "0.95 eV"}}}, "known_limit": "Our DFT code often warns that a k-mesh, which is shifted off Γ, lacks the crystal's symmetry. For 107 bulk crystals with that warning, the HSE06 gaps were within 0.1 eV of VASP's. Its effect on the slabs is untested.", "warnings": ["Nothing tests how far the two crystals would react in time, or whether this interface could be grown. Other faces, endings or oxygen contents can give very different values."], "caution": "Some of these results are doubtful; see the notes after them.", "substrate": {"formula": "IrAs3", "space_group": "Im-3", "lattice_lengths_A": [8.492, 8.492, 8.492], "face": "(100)", "cells_in_the_ending": 1, "outer_planes_before_relaxing": "As₂, As₄ at 1.3 Å, Ir₄ at 2.1 Å, As₄ at 3.0 Å (the cut goes through a plane of As₄, and leaves it partly filled, with As₂)", "on_the_relaxed_bare_face": "each element's outermost atom lies at a depth of 0.0 Å for As and 1.6 Å for Ir", "hse06_gap_eV": 0.73, "r2scan_rvv10_gap_without_spin_orbit_coupling_eV": 0.4, "spin_orbit_coupling_included": true, "bare_ionisation_energy_eV": 4.76, "bare_electron_affinity_eV": 4.03}, "film": {"formula": "PbS", "space_group": "Fm-3m", "lattice_lengths_A": [5.944, 5.944, 5.944], "face": "(100)", "cells_in_the_ending": 1, "outer_planes_before_relaxing": "PbS, PbS at 3.0 Å", "on_the_relaxed_bare_face": "each element's outermost atom lies at a depth of 0.0 Å for Pb and 0.0 Å for S", "note": "The lattice lengths are the unstrained crystal's, and the bare levels the strained film's.", "hse06_gap_eV": 0.3, "r2scan_rvv10_gap_without_spin_orbit_coupling_eV": 0.59, "spin_orbit_coupling_included": true, "bare_ionisation_energy_eV": 4.45, "bare_electron_affinity_eV": 4.14}, "fit": "4 cells of PbS(100) on 1 of IrAs₃(100), with [01-1] along [001], in 72.1 Å² and 160 atoms; the film is strained by +1.0% and +1.0% in the plane and −0.1% along its normal", "values": {"valence_offset_eV": -0.3, "conduction_offset_eV": -0.73, "work_of_separation_J_per_m2": 0.53, "shortest_distance_across_A": 2.33, "interface_dipole_eV": -0.62, "alignment": "a broken gap (type III), with the lower conduction edge in PbS and the higher valence edge in IrAs₃"}, "standard_errors": {}, "definitions": {"valence_offset_eV": "The film's valence edge less the substrate's.", "conduction_offset_eV": "The film's conduction edge less the substrate's.", "work_of_separation_J_per_m2": "The energy to part the interface into two relaxed slabs, with the film still strained.", "shortest_distance_across_A": "The shortest distance between an atom of the substrate and one of the film.", "interface_dipole_eV": "How far joining raises the film's levels against the substrate's, from where a common vacuum level puts them."}, "search": ["the learned potential PET-MAD, with D3's dispersion, relaxed 32 placings, and has a work of separation of 0.57 J/m² for this one", "IrAs₃ ends, before relaxing and in one cell of its face, in As₂, As₄ at 1.3 Å, Ir₄ at 2.1 Å, As₄ at 3.0 Å (the cut goes through a plane of As₄, and leaves it partly filled, with As₂)", "PbS ends, before relaxing and in one cell of its face, in PbS, PbS at 3.0 Å"], "other_endings": [], "bonding": "shortest distance across 2.33 Å (S–As, the film's atom first); contacts within 1.17 times their covalent radii and 0.7 Å of both atoms' shortest: S–As 1.4 per nm² at 2.33 Å, Pb–As 4.2 per nm² at 2.90–3.03 Å", "structure": {"cell_A": [[8.492, 0.0, 0.0], [0.0, 8.492, 0.0], [0.0, 0.0, 61.44]], "symbols": "As As As As As As Ir Ir Ir Ir As As As As As As As As As As As As Ir Ir Ir Ir As As As As As As As As As As As As Ir Ir Ir Ir As As As As As As As As As As As As Ir Ir Ir Ir As As As As As As As As As As As As Ir Ir Ir Ir As As As As As As As As As As As As Ir Ir Ir Ir As As As As As As Pb S Pb S Pb S Pb S Pb S Pb S Pb S Pb S Pb S Pb S Pb S Pb S Pb S Pb S Pb S Pb S Pb S Pb S Pb S Pb S Pb S Pb S Pb S Pb S Pb S Pb S Pb S Pb S Pb S Pb S Pb S Pb S", "substrate_atoms": 96, "positions_from_the_learned_potential_A": [[7.37, 2.92, 6.6], [1.12, 2.93, 6.6], [3.05, 8.48, 7.95], [5.44, 8.48, 7.94], [4.24, 5.4, 8.25], [4.24, 3.11, 8.34], [2.17, 6.41, 8.84], [6.36, 2.11, 8.74], [6.32, 6.41, 8.84], [2.13, 2.11, 8.74], [8.49, 7.28, 9.55], [8.49, 1.24, 9.55], [1.26, 4.26, 9.56], [7.23, 4.26, 9.56], [3.0, 7.23, 10.87], [5.48, 1.28, 10.87], [5.49, 7.22, 10.87], [3.01, 1.28, 10.87], [7.21, 4.24, 12.05], [1.28, 4.24, 12.05], [0.0, 1.23, 12.14], [0.0, 7.26, 12.14], [6.37, 2.12, 12.97], [2.12, 6.37, 12.97], [2.12, 2.12, 12.97], [6.37, 6.37, 12.97], [4.25, 3.01, 13.8], [4.25, 5.48, 13.8], [5.54, 0.0, 13.86], [2.95, 0.0, 13.86], [7.26, 2.95, 15.09], [1.23, 5.54, 15.09], [1.23, 2.95, 15.09], [7.26, 5.54, 15.09], [2.95, 0.0, 16.32], [5.54, 0.0, 16.32], [4.25, 5.48, 16.38], [4.25, 3.01, 16.38], [2.12, 6.37, 17.21], [6.37, 2.12, 17.21], [6.37, 6.37, 17.21], [2.12, 2.12, 17.21], [0.0, 7.26, 18.04], [0.0, 1.23, 18.04], [1.29, 4.25, 18.1], [7.2, 4.25, 18.1], [3.01, 7.2, 19.33], [5.48, 1.29, 19.33], [5.48, 7.2, 19.33], [3.01, 1.29, 19.33], [7.2, 4.25, 20.57], [1.29, 4.25, 20.57], [0.0, 1.23, 20.63], [0.0, 7.26, 20.63], [6.37, 2.12, 21.46], [2.12, 6.37, 21.46], [2.12, 2.12, 21.46], [6.37, 6.37, 21.46], [4.25, 3.01, 22.29], [4.25, 5.48, 22.29], [5.54, 0.0, 22.35], [2.95, 8.49, 22.35], [7.26, 2.95, 23.58], [1.23, 5.54, 23.58], [1.23, 2.95, 23.58], [7.26, 5.54, 23.58], [2.95, 0.0, 24.81], [5.54, 0.0, 24.81], [4.25, 5.48, 24.87], [4.25, 3.01, 24.87], [2.12, 6.37, 25.7], [6.37, 2.12, 25.7], [6.37, 6.37, 25.7], [2.12, 2.12, 25.7], [0.0, 7.26, 26.56], [8.49, 1.22, 26.56], [1.31, 4.25, 26.56], [7.23, 4.25, 26.48], [3.0, 7.2, 27.83], [5.52, 1.28, 27.85], [5.48, 7.22, 27.83], [3.02, 1.27, 27.82], [7.25, 4.22, 28.93], [1.28, 4.19, 29.02], [0.0, 1.2, 29.17], [8.46, 7.26, 29.16], [6.37, 2.16, 29.89], [2.08, 6.34, 29.93], [2.16, 2.06, 29.85], [6.34, 6.32, 29.88], [4.23, 3.07, 30.46], [4.21, 5.37, 30.34], [5.54, 8.47, 30.9], [2.97, 8.48, 30.93], [1.07, 5.15, 31.87], [7.2, 4.5, 31.49], [0.41, 6.18, 54.84], [6.78, 8.31, 54.81], [6.78, 8.31, 52.05], [0.41, 6.19, 52.08], [0.4, 6.19, 48.94], [6.77, 8.31, 48.94], [6.77, 8.31, 45.97], [0.4, 6.19, 45.97], [0.4, 6.19, 43.0], [6.77, 8.31, 43.0], [6.77, 8.31, 40.03], [0.4, 6.19, 40.03], [0.42, 6.18, 37.12], [6.74, 8.32, 37.07], [6.5, 8.3, 33.66], [0.44, 6.41, 33.71], [4.65, 6.18, 54.84], [2.53, 8.31, 54.81], [2.53, 8.31, 52.05], [4.66, 6.19, 52.08], [4.65, 6.19, 48.94], [2.53, 8.31, 48.94], [2.53, 8.31, 45.97], [4.65, 6.19, 45.97], [4.65, 6.19, 43.0], [2.53, 8.31, 43.0], [2.53, 8.31, 40.03], [4.65, 6.19, 40.03], [4.64, 6.26, 36.94], [2.53, 8.31, 37.08], [2.48, 8.41, 33.85], [4.7, 6.23, 34.12], [0.41, 1.93, 54.84], [6.78, 4.06, 54.81], [6.78, 4.06, 52.05], [0.41, 1.94, 52.08], [0.4, 1.94, 48.94], [6.77, 4.06, 48.94], [6.77, 4.06, 45.97], [0.4, 1.94, 45.97], [0.4, 1.94, 43.0], [6.77, 4.06, 43.0], [6.77, 4.06, 40.03], [0.4, 1.94, 40.03], [0.4, 1.9, 36.93], [6.79, 4.09, 37.17], [6.61, 4.03, 34.29], [0.5, 1.99, 34.13], [4.65, 1.93, 54.84], [2.53, 4.06, 54.81], [2.53, 4.06, 52.05], [4.66, 1.94, 52.08], [4.65, 1.94, 48.94], [2.53, 4.06, 48.94], [2.53, 4.06, 45.97], [4.65, 1.94, 45.97], [4.65, 1.94, 43.0], [2.53, 4.06, 43.0], [2.53, 4.06, 40.03], [4.65, 1.94, 40.03], [4.66, 1.86, 37.04], [2.46, 4.1, 37.07], [2.54, 3.89, 34.15], [4.69, 2.01, 34.16]], "relaxed_positions_A": [[7.37, 2.92, 6.6], [1.12, 2.93, 6.6], [3.05, 8.48, 7.95], [5.44, 8.48, 7.94], [4.24, 5.4, 8.25], [4.24, 3.11, 8.34], [2.17, 6.41, 8.84], [6.36, 2.11, 8.74], [6.32, 6.41, 8.84], [2.13, 2.11, 8.74], [8.49, 7.28, 9.55], [8.49, 1.24, 9.55], [1.26, 4.26, 9.56], [7.23, 4.26, 9.56], [3.0, 7.23, 10.87], [5.48, 1.28, 10.87], [5.49, 7.22, 10.87], [3.01, 1.28, 10.87], [7.21, 4.24, 12.05], [1.28, 4.24, 12.05], [0.0, 1.23, 12.14], [0.0, 7.26, 12.14], [6.37, 2.12, 12.97], [2.12, 6.37, 12.97], [2.12, 2.12, 12.97], [6.37, 6.37, 12.97], [4.25, 3.01, 13.8], [4.25, 5.48, 13.8], [5.54, 0.0, 13.86], [2.95, 0.0, 13.86], [7.26, 2.95, 15.09], [1.23, 5.54, 15.09], [1.23, 2.95, 15.09], [7.26, 5.54, 15.09], [2.95, 0.0, 16.32], [5.54, 0.0, 16.32], [4.25, 5.48, 16.38], [4.25, 3.01, 16.38], [2.12, 6.37, 17.21], [6.37, 2.12, 17.21], [6.37, 6.37, 17.21], [2.12, 2.12, 17.21], [0.0, 7.26, 18.04], [0.0, 1.23, 18.04], [1.29, 4.25, 18.1], [7.2, 4.25, 18.1], [3.01, 7.2, 19.33], [5.48, 1.29, 19.33], [5.48, 7.2, 19.33], [3.01, 1.29, 19.33], [7.2, 4.25, 20.57], [1.29, 4.25, 20.57], [0.0, 1.23, 20.63], [0.0, 7.26, 20.63], [6.37, 2.12, 21.46], [2.12, 6.37, 21.46], [2.12, 2.12, 21.46], [6.37, 6.37, 21.46], [4.25, 3.01, 22.29], [4.25, 5.48, 22.29], [5.54, 0.0, 22.35], [2.95, 8.49, 22.35], [7.26, 2.95, 23.58], [1.23, 5.54, 23.58], [1.23, 2.95, 23.58], [7.26, 5.54, 23.58], [2.95, 0.0, 24.81], [5.54, 0.0, 24.81], [4.25, 5.48, 24.87], [4.25, 3.01, 24.87], [2.12, 6.37, 25.7], [6.37, 2.12, 25.7], [6.37, 6.37, 25.7], [2.12, 2.12, 25.7], [-0.0, 7.26, 26.56], [8.49, 1.23, 26.57], [1.3, 4.25, 26.59], [7.22, 4.25, 26.52], [2.99, 7.2, 27.83], [5.5, 1.31, 27.85], [5.48, 7.23, 27.82], [3.01, 1.28, 27.82], [7.24, 4.23, 28.97], [1.26, 4.21, 29.04], [0.0, 1.21, 29.19], [8.46, 7.26, 29.17], [6.36, 2.15, 29.92], [2.08, 6.35, 29.95], [2.16, 2.06, 29.86], [6.33, 6.34, 29.92], [4.22, 3.08, 30.49], [4.21, 5.36, 30.32], [5.54, 8.49, 30.89], [2.97, 8.49, 30.91], [1.09, 5.13, 31.88], [7.19, 4.53, 31.5], [0.44, 6.17, 54.8], [6.82, 8.3, 54.77], [6.81, 8.3, 52.01], [0.45, 6.18, 52.04], [0.44, 6.18, 48.9], [6.81, 8.3, 48.9], [6.81, 8.3, 45.93], [0.44, 6.18, 45.93], [0.44, 6.18, 42.96], [6.81, 8.3, 42.96], [6.81, 8.3, 39.99], [0.44, 6.18, 39.99], [0.45, 6.13, 37.1], [6.76, 8.32, 36.91], [6.62, 8.25, 33.86], [0.5, 6.34, 33.78], [4.69, 6.17, 54.8], [2.57, 8.3, 54.77], [2.57, 8.3, 52.01], [4.69, 6.18, 52.04], [4.69, 6.18, 48.9], [2.57, 8.3, 48.9], [2.57, 8.3, 45.93], [4.69, 6.18, 45.93], [4.69, 6.18, 42.96], [2.57, 8.3, 42.96], [2.57, 8.3, 39.99], [4.69, 6.18, 39.99], [4.64, 6.23, 36.95], [2.58, 8.31, 37.0], [2.5, 8.4, 33.9], [4.76, 6.2, 34.12], [0.44, 1.92, 54.8], [6.82, 4.05, 54.77], [6.81, 4.05, 52.01], [0.45, 1.93, 52.04], [0.44, 1.93, 48.9], [6.81, 4.05, 48.9], [6.81, 4.05, 45.93], [0.44, 1.93, 45.93], [0.44, 1.93, 42.96], [6.81, 4.05, 42.96], [6.81, 4.05, 39.99], [0.44, 1.93, 39.99], [0.42, 1.88, 36.94], [6.86, 4.09, 37.11], [6.59, 3.98, 34.29], [0.53, 1.96, 34.12], [4.69, 1.92, 54.8], [2.57, 4.05, 54.77], [2.57, 4.05, 52.01], [4.69, 1.93, 52.04], [4.69, 1.93, 48.9], [2.57, 4.05, 48.9], [2.57, 4.05, 45.93], [4.69, 1.93, 45.93], [4.69, 1.93, 42.96], [2.57, 4.05, 42.96], [2.57, 4.05, 39.99], [4.69, 1.93, 39.99], [4.66, 1.83, 37.04], [2.49, 4.1, 37.03], [2.59, 3.86, 34.13], [4.72, 1.95, 34.12]], "largest_force_eV_per_A": 0.035}, "notes_on_the_results": {"warnings": ["Alone, the slab of IrAs₃ has states deep in its gap, as a face that isn't fully reconstructed does. Its bare levels, the dipole and the work may therefore be far from a real surface's, and so may the line-up where the crystals hardly bond.", "Spin–orbit coupling may close or invert PbS's gap, so its edges may be out by a few tenths of an eV.", "The gap is broken only by edges that were corrected afterwards, with no charge allowed to follow.", "Alone, the slab of IrAs₃ has rearranged, moving an atom of As by 1.4 Å. Its bare levels are that slab's, and the work is measured against it.", "The comparison with measurements had no search of the whole zone, and took every spin–orbit shift from r²SCAN, so it doesn't test how the edges of PbS are found here."]}, "run_times": ["structure search with the learned potential PET-MAD and D3 (160 atoms): 220 s on 16 vCPUs (Intel Xeon).", "r²SCAN+rVV10 potentials and edges of a bulk crystal in our DFT code, 2 runs (2 to 16 atoms): 5 to 7 s each on 16 vCPUs (AMD EPYC).", "HSE06 band edges of a bulk crystal in our DFT code, 2 runs (2 to 16 atoms): 8 to 31 s each on 16 vCPUs (AMD EPYC).", "r²SCAN+rVV10 relaxation of a slab in our DFT code, 3 runs (64 to 160 atoms): 28 to 574 s each on 16 vCPUs (Intel Xeon).", "r²SCAN+rVV10 single point of a slab in our DFT code (160 atoms): 446 s on 60 vCPUs (Intel Xeon).", "r²SCAN+rVV10 single point of a slab in our DFT code, 2 runs (64 to 96 atoms): 49 to 498 s each on 16 vCPUs (AMD EPYC, Intel Xeon).", "HSE06 band edges of IrAs₃, at listed points and over the zone, in our DFT code (16 atoms): 15 s on 16 vCPUs (AMD EPYC).", "HSE06 band edges of PbS, at listed points and over the zone, in our DFT code (2 atoms): 9 s on 16 vCPUs (AMD EPYC).", "HSE06 band edges of PbS over the zone, without and with spin–orbit coupling, each started from r²SCAN, in our DFT code (2 atoms): 54 s on 16 vCPUs (Intel Xeon)."]}